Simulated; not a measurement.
{"reaction": "WBr5 + GeH3 → WBr4 + GeH3Br", "what": "Abstraction in the gas: GeH3 takes Br from W.", "about": "One reaction of two uncharged molecules in the gas. The first is a precursor for atomic layer or chemical vapour deposition, a fragment of one or the product of its earlier exchanges, and the other a co-reactant, etchant, by-product or radical that it may meet. Such reactions run where doses overlap, and are only analogues of those on a surface. The reaction was listed by rule, so the same pair may react faster in another way, and its molecules may never have been made. Each is taken as a monomer, though some, such as BH3 and many of Al's, dimerise. Formulas show which atoms are joined, and no multiple bonds.", "method": {"program": "PySCF 2.15.1, in Gaussian basis sets with density fitting. Elements beyond Kr have scalar-relativistic core potentials, and lighter ones no relativity.", "search": "The learned potential OrbMol-v2 searched each molecule's shapes, conformers and spins. It sought the path from random guesses with the bonds half made, and by drawing the free molecules together, and followed each saddle down on both sides. Isomers of one complex are taken to interconvert freely.", "structures": "The lowest few forms of each molecule and the lowest path's saddles were relaxed in ωB97X-D3(BJ), in def2-TZVP with def2-SVP on C and H. So were that path's intermediates, and the reactants' complex and the deepest one where the potential binds them by over 34 kJ/mol, in one whole spin. That functional also gave the harmonic vibrations (by finite differences), the dipoles, the Mayer bond orders and the Hirshfeld charges, whose free atoms are spherical, spin-restricted Hartree–Fock ones.", "energies": "Single points on those structures in def2-TZVPD, with no counterpoise correction. ωB97M-V is the main method, and each molecule has the spin that is lowest in it. Open shells are unrestricted, and so is a singlet saddle, pair's complex or molecule with a partly filled d shell, where ωB97X-D3(BJ) finds that lower. Those states were tested for stability only in that functional, from which the others start. The d⁰ molecules of Cr, Ru and Os were tested too, unless a doubt says otherwise, but are taken as open shells only where all four functionals prefer that by 8 kJ/mol or more, since exact exchange favours it. Other singlet molecules are restricted and untested. r²SCAN has no exact exchange, and usually puts barriers too low. Spin–orbit coupling is left out, but for the levels of free O, OH and halogen atoms, which are from separate first-order PBE0 runs in our DFT code.", "CCSD(T)": "On restricted Hartree–Fock orbitals with a frozen core, in def2-TZVPP, plus MP2's change on going to def2-QZVPP. It isn't extrapolated to a complete basis. Transition metals' outer s and p shells, and the d shells of Ga to Br and In to I, are correlated in these valence bases with no counterpoise correction, which overbinds their saddles and complexes (by up to 26 kJ/mol, or 39%, in a few tests in MP2).", "thermal_terms": "Ideal gases at 1 bar, of rigid rotors with unscaled harmonic vibrations, each in one conformer. The entropy of modes under about 100 cm⁻¹ is damped by Grimme's formula. All the methods share these terms.", "rates": "Transition-state theory from the free reactants over each saddle, with Eckart's tunnelling. That is in series with their meeting, as hard spheres 5 Å across, and with the products' parting, by detailed balance with such a meeting (or for a single product, with its falling apart at kT/h). They're forward rates, in the limit of high pressure, with any complex in a steady state. An error of 10 kJ/mol changes one eightfold at 300 °C. The shared entropies' error can be tenfold too, and isn't in the spread."}, "known_errors": ["Against measurements on small molecules, ωB97M-V missed three of our five marks. Its reaction enthalpies are off by 7 kJ/mol on average (8%) in 27 cases with no transition metal, which passed, and by 20 (24%) in 14 with one, which missed. Its 16 rates of abstraction are off threefold on average, which passed. Its 12 other rates are off twentyfold, and their changes between like cases by 106%, which missed. The worst are its only two of transition metals: Ti(NMe2)4 with NH3 is ten million times too slow, for no known reason, and Fe(CO)4 with H2, which changes spin, 20,000 times too fast. Its 20 activation energies are off by 7 kJ/mol (42%), which missed. In that order CCSD(T), which lacks that Ti case, is off by 6%, 16%, elevenfold, eightfold and 21%. Four more cases have no calculated rate. Nearly all the rates are of silanes and germanes, and none is of Mo, W, Ru, Rh or Ir, nor of an exchange between centres, a silylation, an addition to an oxo or a transfer of O.", "In 47 random cases with a rate, most of them small, a separate search from other random starts gave one over ten times higher in 1 (2%), by 300,000 times, and over ten times lower in 2.", "DFT refines only the potential's lowest saddle for a stage, unless that fails. "], "molecules": {"WBr5": {"spin": "doublet", "reacting_bonds": ["W–Br 2.39 Å, order 1.20"], "charges_e": ["W +0.39"], "dipole_D": 1.19, "symmetry_number": 2}, "GeH3": {"spin": "doublet", "dipole_D": 0.02, "symmetry_number": 3}, "WBr4": {"spin": "triplet", "other_spins_over_it_kJ_mol": {"singlet, as one determinant that mixes spins (⟨S²⟩ is 1.00 in ωB97M-V), so the pure spin's gap can be twice this": {"ωB97M-V": 30.9, "PW6B95-D3(BJ)": 29.7, "PBE0-D3(BJ)": 32.6, "r²SCAN-D4": 38.9}}, "charges_e": ["W +0.36"], "dipole_D": 0.01, "symmetry_number": 12}, "GeH3Br": {"spin": "singlet", "reacting_bonds": ["Ge–Br 2.30 Å, order 1.01"], "charges_e": ["Ge +0.30"], "dipole_D": 1.96, "symmetry_number": 3}}, "reaction_enthalpy_at_298_K_kJ_mol": {"ωB97M-V": -182.5, "PW6B95-D3(BJ)": -162.8, "PBE0-D3(BJ)": -164.3, "r²SCAN-D4": -152.4, "CCSD(T)": -162.9, "range": "30.1 kJ/mol, 18% of their mean size", "signs": "agree"}, "of_which_zero_point_kJ_mol": 7.7, "reaction_entropy_at_298_K_J_mol_K": -3.3, "ωB97M-V_reaction_free_energy_at_1_bar_kJ_mol": {"100 °C": -181.0, "200 °C": -180.1, "300 °C": -179.1, "400 °C": -178.0}, "paths": [{"whole_spin": "triplet", "tries": 88, "path": "The lowest found. A lower one may exist.", "stages": [{"no_barrier": "On the potential the free reactants can fall together into the products' complex with no barrier. ωB97X-D3(BJ) single points at 14 places on that approach, from -10 to -237 kJ/mol over those molecules in their lowest spins, show none over 4 kJ/mol, though one between two of them wouldn't show, and that functional and basis tend to bind more than ωB97M-V does."}], "lowest_complexes_found": [{"what": "the products' complex", "enthalpy_over_the_free_reactants_at_298_K_kJ_mol": {"ωB97M-V": -215.0, "PW6B95-D3(BJ)": -194.4, "PBE0-D3(BJ)": -194.0, "r²SCAN-D4": -170.6, "range": "44.4 kJ/mol, 23% of their mean size", "signs": "agree"}, "entropy_at_298_K_J_mol_K": -149.6, "parting": ["W–Br 2.72 Å, order 0.40"], "forming": ["Ge–Br 2.35 Å, order 0.85"], "charge_on_the_first_reactants_atoms_e": -0.21, "spin_on_them": 1.99}]}], "rates": {"no_saddle": "The methods enter only by the reaction's free energy, so their agreement says nothing of the rate's error.", "°C": [100, 200, 300, 400], "log10_rate_constant_cm3_per_molecule_and_s": {"hard spheres": [-9.6, -9.5, -9.5, -9.4]}, "ωB97M-V_log10_chance_per_collision": [0.0, 0.0, 0.0, 0.0], "ωB97M-V_limited_at_300_°C_by": "the reactants' meeting, so this is only a ceiling, and the need to line up can make the real rate far lower"}, "doubts": ["An open 5d shell has strong spin–orbit coupling, which is left out, and can move these energies by tens of kJ/mol."], "run_times": ["search over shapes, conformers and spins, with the learned potential OrbMol-v2, 4 runs (4 to 6 atoms): 11 to 18 s each on 4 vCPUs (AMD EPYC, Intel Xeon).", "ωB97X-D3(BJ) relaxations and vibrations, and single points in four functionals, in PySCF, 2 runs (5 to 6 atoms): 4,438 to 6,955 s each on 16 vCPUs (AMD EPYC).", "ωB97X-D3(BJ) relaxations and vibrations, and single points in four functionals, in PySCF, 2 runs (4 to 5 atoms): 32 to 64 s each on 4 vCPUs (AMD EPYC).", "search for a reaction's path, with the learned potential OrbMol-v2 (10 atoms): 149 s on 16 vCPUs (AMD EPYC).", "ωB97X-D3(BJ) single points along a path, in PySCF (10 atoms): 2,782 s on 16 vCPUs (AMD EPYC).", "ωB97X-D3(BJ) relaxation of a complex, its vibrations, and single points in four functionals, in PySCF, 2 runs (10 atoms): 3,486 to 11,915 s each on 16 vCPUs (AMD EPYC).", "CCSD(T) in a triple-zeta basis, and MP2 in that and a quadruple-zeta one, in PySCF, 2 runs (5 to 6 atoms): 3,268 to 10,660 s each on 32 vCPUs (Intel Xeon).", "CCSD(T) in a triple-zeta basis, and MP2 in that and a quadruple-zeta one, in PySCF, 2 runs (4 to 5 atoms): 65 to 83 s each on 4 vCPUs (AMD EPYC, Intel Xeon)."]}